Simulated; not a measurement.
{"series": "Reactions with H2S in the gas: addition, by its H–SH, at a precursor's O", "what_changes": "the precursor, which may be a fragment of one or the product of its earlier exchanges, and may never have been made", "about": "These values are gathered from the members' own records, and the series may have further members that aren't given here. A pair of members is compared in the methods that have both. The methods disagree on it if two put it in opposite orders, each by more than any stated margin, and it's otherwise too close to tell if one is within that margin. Signs are counted likewise. A percentage is null where the mean size is within the margin. Agreement between methods doesn't show that they're right.", "quantities": [{"quantity": "the reaction's enthalpy at 298 K, in kJ/mol", "methods_and_checks": ["Single points in def2-TZVPD in PySCF, on ωB97X-D3(BJ) structures (or in a few cases ωB97X-V's) that the learned potential OrbMol-v2 proposed, with harmonic thermal terms. Each is one reaction of free molecules in the gas, which was listed by rule, and the pair may react faster in another way. Against measurements on small molecules, ωB97M-V missed three of our five marks. Its reaction enthalpies are off by 7 kJ/mol on average (8%) in 27 cases with no transition metal, which passed, and by 20 (24%) in 14 with one, which missed. Its 16 rates of abstraction are off threefold on average, which passed. Its 12 other rates are off twentyfold, and their changes between like cases by 106%, which missed. The worst are its only two of transition metals: Ti(NMe2)4 with NH3 is ten million times too slow, for no known reason, and Fe(CO)4 with H2, which changes spin, 20,000 times too fast. Its 20 activation energies are off by 7 kJ/mol (42%), which missed. In that order CCSD(T), which lacks that Ti case, is off by 6%, 16%, elevenfold, eightfold and 21%. Four more cases have no calculated rate. Nearly all the rates are of silanes and germanes, and none is of Mo, W, Ru, Rh or Ir, nor of an exchange between centres, a silylation, an addition to an oxo or a transfer of O."], "members": [{"member": "MoO2Br2 + H2S → MoO(OH)(SH)Br2", "note": "Its own record has doubts.", "ωB97M-V": 26.8, "PW6B95-D3(BJ)": 17.6, "PBE0-D3(BJ)": 12.6, "r²SCAN-D4": 15.3}, {"member": "MoO2Cl2 + H2S → MoO(OH)(SH)Cl2", "note": "Its own record has doubts.", "ωB97M-V": 23.8, "PW6B95-D3(BJ)": 15.8, "PBE0-D3(BJ)": 10.5, "r²SCAN-D4": 11.4}, {"member": "MoOCl4 + H2S → Mo(OH)(SH)Cl4", "note": "Its own record has doubts.", "ωB97M-V": 90.5, "PW6B95-D3(BJ)": 68.3, "PBE0-D3(BJ)": 66.6, "r²SCAN-D4": 64.5}, {"member": "OsO4 + H2S → OsO3(OH)(SH)", "note": "Its own record has doubts.", "ωB97M-V": 54.0, "PW6B95-D3(BJ)": 46.0, "PBE0-D3(BJ)": 42.3, "r²SCAN-D4": 42.0}, {"member": "RuO4 + H2S → RuO3(OH)(SH)", "note": "Its own record has doubts.", "ωB97M-V": 56.7, "PW6B95-D3(BJ)": 48.1, "PBE0-D3(BJ)": 47.7, "r²SCAN-D4": 48.4}, {"member": "RuOF4 + H2S → Ru(OH)(SH)F4 (Ru(OH)(SH)F4 as a triplet)", "note": "Its own record has doubts.", "ωB97M-V": -40.3, "PW6B95-D3(BJ)": -40.3, "PBE0-D3(BJ)": -53.3, "r²SCAN-D4": -52.6}, {"member": "WO2Cl2 + H2S → WO(OH)(SH)Cl2", "note": "Its own record has doubts.", "ωB97M-V": -12.1, "PW6B95-D3(BJ)": -16.2, "PBE0-D3(BJ)": -22.1, "r²SCAN-D4": -18.7}, {"member": "WOCl4 + H2S → W(OH)(SH)Cl4", "note": "Its own record has doubts.", "ωB97M-V": 59.8, "PW6B95-D3(BJ)": 42.2, "PBE0-D3(BJ)": 39.1, "r²SCAN-D4": 39.2}, {"member": "WOF4 + H2S → W(OH)(SH)F4", "note": "Its own record has doubts.", "ωB97M-V": 34.6, "PW6B95-D3(BJ)": 25.0, "PBE0-D3(BJ)": 21.6, "r²SCAN-D4": 16.1}], "agreement": {"margin": 4.0, "all methods": {"on_each_member's_sign": {"agree": 9, "disagree": 0}, "on_each_pair's_order": {"agree": 31, "disagree": 0, "too_close_to_tell": 5}}, "PW6B95-D3(BJ) against ωB97M-V": {"on_each_member's_sign": {"agree": 9, "disagree": 0}, "on_each_pair's_order": {"agree": 32, "disagree": 0, "too_close_to_tell": 4}, "mean_difference": -9.7, "mean_absolute_difference_as_percent_of_the_mean_size": 21.9, "mean_absolute_difference_in_changes_between_members_as_percent_of_their_mean_size": 16.1}, "PBE0-D3(BJ) against ωB97M-V": {"on_each_member's_sign": {"agree": 9, "disagree": 0}, "on_each_pair's_order": {"agree": 32, "disagree": 0, "too_close_to_tell": 4}, "mean_difference": -14.3, "mean_absolute_difference_as_percent_of_the_mean_size": 32.3, "mean_absolute_difference_in_changes_between_members_as_percent_of_their_mean_size": 11.7}, "r²SCAN-D4 against ωB97M-V": {"on_each_member's_sign": {"agree": 9, "disagree": 0}, "on_each_pair's_order": {"agree": 31, "disagree": 0, "too_close_to_tell": 5}, "mean_difference": -14.2, "mean_absolute_difference_as_percent_of_the_mean_size": 32.2, "mean_absolute_difference_in_changes_between_members_as_percent_of_their_mean_size": 15.5}}}, {"quantity": "the enthalpy of the fastest path's highest saddle over the free reactants at 298 K, in kJ/mol", "methods_and_checks": ["Single points in def2-TZVPD in PySCF, on ωB97X-D3(BJ) structures (or in a few cases ωB97X-V's) that the learned potential OrbMol-v2 proposed, with harmonic thermal terms. Each is one reaction of free molecules in the gas, which was listed by rule, and the pair may react faster in another way. Against measurements on small molecules, ωB97M-V missed three of our five marks. Its reaction enthalpies are off by 7 kJ/mol on average (8%) in 27 cases with no transition metal, which passed, and by 20 (24%) in 14 with one, which missed. Its 16 rates of abstraction are off threefold on average, which passed. Its 12 other rates are off twentyfold, and their changes between like cases by 106%, which missed. The worst are its only two of transition metals: Ti(NMe2)4 with NH3 is ten million times too slow, for no known reason, and Fe(CO)4 with H2, which changes spin, 20,000 times too fast. Its 20 activation energies are off by 7 kJ/mol (42%), which missed. In that order CCSD(T), which lacks that Ti case, is off by 6%, 16%, elevenfold, eightfold and 21%. Four more cases have no calculated rate. Nearly all the rates are of silanes and germanes, and none is of Mo, W, Ru, Rh or Ir, nor of an exchange between centres, a silylation, an addition to an oxo or a transfer of O."], "members": [{"member": "MoO2Br2 + H2S → MoO(OH)(SH)Br2", "note": "Its own record has doubts.", "ωB97M-V": 93.4, "PW6B95-D3(BJ)": 81.7, "PBE0-D3(BJ)": 70.0, "r²SCAN-D4": 67.1}, {"member": "MoO2Cl2 + H2S → MoO(OH)(SH)Cl2", "note": "Its own record has doubts.", "ωB97M-V": 92.5, "PW6B95-D3(BJ)": 82.0, "PBE0-D3(BJ)": 69.9, "r²SCAN-D4": 65.6}, {"member": "MoOCl4 + H2S → Mo(OH)(SH)Cl4", "note": "Its own record has doubts.", "ωB97M-V": 138.4, "PW6B95-D3(BJ)": 118.0, "PBE0-D3(BJ)": 109.5, "r²SCAN-D4": 102.3}, {"member": "OsO4 + H2S → OsO3(OH)(SH)", "note": "Its own record has doubts.", "ωB97M-V": 122.4, "PW6B95-D3(BJ)": 111.9, "PBE0-D3(BJ)": 99.7, "r²SCAN-D4": 91.4}, {"member": "RuOF4 + H2S → Ru(OH)(SH)F4 (Ru(OH)(SH)F4 as a triplet)", "note": "Its own record has doubts.", "ωB97M-V": 92.7, "PW6B95-D3(BJ)": 78.6, "PBE0-D3(BJ)": 62.6, "r²SCAN-D4": 50.3}, {"member": "WO2Cl2 + H2S → WO(OH)(SH)Cl2", "note": "Its own record has doubts.", "ωB97M-V": 70.0, "PW6B95-D3(BJ)": 62.9, "PBE0-D3(BJ)": 50.6, "r²SCAN-D4": 48.8}, {"member": "WOCl4 + H2S → W(OH)(SH)Cl4", "note": "Its own record has doubts.", "ωB97M-V": 115.5, "PW6B95-D3(BJ)": 101.2, "PBE0-D3(BJ)": 90.8, "r²SCAN-D4": 86.8}, {"member": "WOF4 + H2S → W(OH)(SH)F4", "note": "Its own record has doubts.", "ωB97M-V": 108.7, "PW6B95-D3(BJ)": 103.3, "PBE0-D3(BJ)": 91.7, "r²SCAN-D4": 84.4}], "agreement": {"margin": 4.0, "all methods": {"on_each_member's_sign": {"agree": 8, "disagree": 0}, "on_each_pair's_order": {"agree": 23, "disagree": 0, "too_close_to_tell": 5}}, "PW6B95-D3(BJ) against ωB97M-V": {"on_each_member's_sign": {"agree": 8, "disagree": 0}, "on_each_pair's_order": {"agree": 24, "disagree": 0, "too_close_to_tell": 4}, "mean_difference": -11.8, "mean_absolute_difference_as_percent_of_the_mean_size": 11.3, "mean_absolute_difference_in_changes_between_members_as_percent_of_their_mean_size": 21.5}, "PBE0-D3(BJ) against ωB97M-V": {"on_each_member's_sign": {"agree": 8, "disagree": 0}, "on_each_pair's_order": {"agree": 24, "disagree": 0, "too_close_to_tell": 4}, "mean_difference": -23.6, "mean_absolute_difference_as_percent_of_the_mean_size": 22.6, "mean_absolute_difference_in_changes_between_members_as_percent_of_their_mean_size": 20.5}, "r²SCAN-D4 against ωB97M-V": {"on_each_member's_sign": {"agree": 8, "disagree": 0}, "on_each_pair's_order": {"agree": 23, "disagree": 0, "too_close_to_tell": 5}, "mean_difference": -29.6, "mean_absolute_difference_as_percent_of_the_mean_size": 28.4, "mean_absolute_difference_in_changes_between_members_as_percent_of_their_mean_size": 31.4}}}]}